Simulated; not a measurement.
{"series": "Thermal ALD on PtSi(011) from Pt(CH3)2(CO)2", "what_changes": "the co-reactant", "about": "These values are gathered from the members' own records, and the series may have further members that aren't given here. A pair of members is compared in the methods that have both. The methods disagree on it if two put it in opposite orders, each by more than any stated margin, and it's otherwise too close to tell if one is within that margin. Signs are counted likewise. A percentage is null where the mean size is within the margin. Agreement between methods doesn't show that they're right.", "quantities": [{"quantity": "the lowest temperature at which the film grows, limited or not, in K", "methods_and_checks": ["Our own mean-field simulations of thermal ALD on one face of the film, every 25 °C from 50 to 650 °C, with rate constants from plane-wave DFT: rev-vdW-DF2's structures and vibrations, and each functional's single points. Doses are 10 Pa of the precursor for 2 s and 100 Pa of each co-reactant for 10 s. optB88-vdW is close kin to rev-vdW-DF2, and RPBE has no dispersion, which can give a molecule a false barrier to landing. The model has only the film's own surface and buries free carbon only where a quantity says so, so it can miss the decomposition that ends a real window. It assumes that by-products never return, so that an uphill cycle can run, that a dose of Si or B limits itself, and that just one layer of a compound film can react in a cycle, and mixes freely. It also assumes that H and a co-reactant's own species don't crowd the precursor's, though in DFT's layers they do. Many windows rest on that, so a note gives rev-vdW-DF2's value with shared crowding where it differs. Each cycle has its own list of steps, whose choice can change a carbon-bearing precursor's growth hundreds of times, and decide whether there is any. A full layer can jam, since a step's products need their whole size in it, which can give a false lack of growth. Growth can be very sensitive to those sizes: making one residue 7% smaller cut one cycle's a hundredfold, and giving fragments that differ only in H their own sizes, in place of one, moved some onsets by over 200 K, in several functionals alike. Growth counts as the film's where it's near its composition, the precursor doesn't go on depositing with its residues, and no one foreign solid stays favoured, with over one atom a nm² of its foreign elements on the face, through all the doses (in unlimited growth, the precursor's) of the last cycle, or of most of the last ones where they swing. One usually is after some dose, so a real film may be impure. Growth doesn't count as self-limited where a longer dose of the precursor, or of a co-reactant with Al or Zn, was found to raise the deposit steeply, to several layers. All four functionals put every checked deposition from a halide, a carbonyl or RuO4 too far uphill, by about half of its enthalpy's mean size, so a lack of growth, or etching, may be false even where they agree. This model missed our pass mark against published processes (70% of each outcome right, and temperatures within 50 K, better than guessing their median and 75% in order). So did an earlier version, whose cases guided its changes. It ran at its own doses, on flat faces, and is fitted to no case, but wasn't built blind to any. Growth counted, self-limited or not, at any temperature that the paper tried, unless one foreign solid stayed favoured. The figures are rev-vdW-DF2's. Its new cases are too few for a pass. Of 6 processes that grew the metal, it grew it in 3, but all of those are just old cases with one more dose. In 6 that grew an oxide or a nitride, it grew no metal, but nothing else either. For 7 precursors, its temperatures of decomposition were a mean 219 K from the published ones (42% of the absolute temperature; +162 K with its sign), or 120 K (23%; +40 K) if their carbon can become graphite, against 85 K for guessing their median. Many of the published ones are only upper bounds, and one is disputed. On the old cases, which are no test of the changes, it grew the metal in 19 of the 24 that did (RPBE in 4, and rev-vdW-DF2 in 2 if every adsorbate crowds every other), and wrongly in 3 of the 11 that didn't. It was off by 78 K (16%; +58 K) in 18 lowest reported temperatures of growth, against 47 K for guessing, and by 267 K (50%; +255 K) in 8 of decomposition, or 126 K (24%; +37 K) with graphite, against 86 K. Temperatures outside 50 to 650 °C count as those ends, and without graphite 9 of the 15 precursors didn't decompose below 650 °C. Most of the processes that grew the metal burn the ligands of Ru, Rh or Ir, and none confirms the model's growth from a chloride, or of a silicide or an aluminide. The model also missed our pass mark on published processes for Co, Cu, Ni, Pt, W and four nitrides, with no silicide or aluminide among them. They were listed beforehand, but the model was then changed after runs on closely related cycles, and a few weren't calculated. In rev-vdW-DF2 it grew the metal in 13 of 15 that did (7 if every adsorbate crowds every other, and 4 in RPBE), though two of those were only a Cu precursor's own decomposition. The count stayed at 13 until more of nitrogen's steps were added, which made it 14, but that came after these results had been seen, so the gain is no test. It grew the metal in just 2 of 12 more that had been set aside as poorer tests. It grew a conducting nitride in 2 of 10 that did, and only from 450 °C. Of 28 that gave an oxide, another nitride or nothing, it wrongly grew the conductor in 11 (4 with that crowding), and nothing in 14. With O₂ or O₃ as the only co-reactant, all 12 processes of Co, Cu, Ni and W really gave oxides, but it gave the metal in 7. It was off by a mean 122 K (23% of the absolute temperature; +89 K with its sign) in 11 lowest reported temperatures of growth, most of all on the nitrides, against 79 K for guessing their median. In 11 temperatures of decomposition, many only bounds and none on Cu or Ni, it was off by 264 K (51%; +264 K), or 135 K (26%; +84 K) with graphite, against 66 K. Those figures count as 650 °C the 2 that didn't grow below that, and the 7 that didn't decompose (1 with graphite)."], "members": [{"member": "Si2Cl6 and then H2", "note": "None up to 923 K in rev-vdW-DF2, r²SCAN+rVV10, optB88-vdW and RPBE. Any metal from the precursor by itself grows at this compound face's rates, though it would soon cover the face, so such growth may be false. The precursor's carbon has no sink in the model's main runs, so any that stays shuts the face, and limits the growth by assumption. A lack of deposition by the precursor alone, or a window's upper end, is therefore no sign that it's stable. In the other limit, if its carbon can also become graphite with no barrier, which may be too easy, the precursor alone first goes on depositing at 275 °C in rev-vdW-DF2. Only bare C atoms and chains become graphite, so any other fragments can jam the face, and delay that by over 100 K. Near or below the simulated amounts of Pt*, DFT's layers rebuild the face or react, so their saturation is unsure, and a real face may go on reacting."}, {"member": "Si2H6", "note": "None up to 923 K in rev-vdW-DF2, r²SCAN+rVV10 and optB88-vdW. The cycles already deposit from 548 K in rev-vdW-DF2 (solid C), 548 K in r²SCAN+rVV10 (solid C), 548 K in optB88-vdW (solid C) and 598 K in RPBE (solid C), and only the favouring of that solid keeps this from counting. How much of it would form wasn't calculated. Any metal from the precursor by itself grows at this compound face's rates, though it would soon cover the face, so such growth may be false. The precursor's carbon has no sink in the model's main runs, so any that stays shuts the face, and limits the growth by assumption. A lack of deposition by the precursor alone, or a window's upper end, is therefore no sign that it's stable. In the other limit, if its carbon can also become graphite with no barrier, which may be too easy, the precursor alone first goes on depositing at 275 °C in rev-vdW-DF2. Only bare C atoms and chains become graphite, so any other fragments can jam the face, and delay that by over 100 K. Near or below the simulated amounts of Si*, DFT's layers rebuild the face or react, so their saturation is unsure, and a real face may go on reacting.", "RPBE": 823.0}, {"member": "Si3H8", "note": "None up to 923 K in rev-vdW-DF2, r²SCAN+rVV10 and optB88-vdW. The cycles already deposit from 548 K in rev-vdW-DF2 (solid C), 548 K in r²SCAN+rVV10 (solid C), 548 K in optB88-vdW (solid C) and 598 K in RPBE (solid C), and only the favouring of that solid keeps this from counting. How much of it would form wasn't calculated. At 550 °C in RPBE the deposit's ratio of Si to Pt is over an eighth off 1, so some or all of it is another silicide or the metal, though it counts as PtSi. Any metal from the precursor by itself grows at this compound face's rates, though it would soon cover the face, so such growth may be false. The precursor's carbon has no sink in the model's main runs, so any that stays shuts the face, and limits the growth by assumption. A lack of deposition by the precursor alone, or a window's upper end, is therefore no sign that it's stable. In the other limit, if its carbon can also become graphite with no barrier, which may be too easy, the precursor alone first goes on depositing at 275 °C in rev-vdW-DF2. Only bare C atoms and chains become graphite, so any other fragments can jam the face, and delay that by over 100 K. Near or below the simulated amounts of Si*, DFT's layers rebuild the face or react, so their saturation is unsure, and a real face may go on reacting.", "RPBE": 823.0}, {"member": "SiCl4 and then H2", "note": "None up to 923 K in rev-vdW-DF2, r²SCAN+rVV10, optB88-vdW and RPBE. Any metal from the precursor by itself grows at this compound face's rates, though it would soon cover the face, so such growth may be false. The precursor's carbon has no sink in the model's main runs, so any that stays shuts the face, and limits the growth by assumption. A lack of deposition by the precursor alone, or a window's upper end, is therefore no sign that it's stable. In the other limit, if its carbon can also become graphite with no barrier, which may be too easy, the precursor alone first goes on depositing at 275 °C in rev-vdW-DF2. Only bare C atoms and chains become graphite, so any other fragments can jam the face, and delay that by over 100 K. Near or below the simulated amounts of Pt*, DFT's layers rebuild the face or react, so their saturation is unsure, and a real face may go on reacting."}, {"member": "SiH2Cl2", "note": "None up to 923 K in rev-vdW-DF2, r²SCAN+rVV10, optB88-vdW and RPBE. Any metal from the precursor by itself grows at this compound face's rates, though it would soon cover the face, so such growth may be false. The precursor's carbon has no sink in the model's main runs, so any that stays shuts the face, and limits the growth by assumption. A lack of deposition by the precursor alone, or a window's upper end, is therefore no sign that it's stable. In the other limit, if its carbon can also become graphite with no barrier, which may be too easy, the precursor alone first goes on depositing at 275 °C in rev-vdW-DF2. Only bare C atoms and chains become graphite, so any other fragments can jam the face, and delay that by over 100 K. Near or below the simulated amounts of Pt*, DFT's layers rebuild the face or react, so their saturation is unsure, and a real face may go on reacting."}, {"member": "SiH2I2", "note": "None up to 923 K in rev-vdW-DF2, r²SCAN+rVV10, optB88-vdW and RPBE. Any metal from the precursor by itself grows at this compound face's rates, though it would soon cover the face, so such growth may be false. The precursor's carbon has no sink in the model's main runs, so any that stays shuts the face, and limits the growth by assumption. A lack of deposition by the precursor alone, or a window's upper end, is therefore no sign that it's stable. In the other limit, if its carbon can also become graphite with no barrier, which may be too easy, the precursor alone first goes on depositing at 275 °C in rev-vdW-DF2. Only bare C atoms and chains become graphite, so any other fragments can jam the face, and delay that by over 100 K. Near or below the simulated amounts of Pt*, DFT's layers rebuild the face or react, so their saturation is unsure, and a real face may go on reacting."}, {"member": "SiH3CH3", "note": "None up to 923 K in rev-vdW-DF2, r²SCAN+rVV10 and optB88-vdW. The cycles already deposit from 548 K in rev-vdW-DF2 (solid C), 548 K in r²SCAN+rVV10 (solid C), 548 K in optB88-vdW (solid C) and 598 K in RPBE (solid C), and only the favouring of that solid keeps this from counting. How much of it would form wasn't calculated. Any metal from the precursor by itself grows at this compound face's rates, though it would soon cover the face, so such growth may be false. The precursor's carbon has no sink in the model's main runs, so any that stays shuts the face, and limits the growth by assumption. A lack of deposition by the precursor alone, or a window's upper end, is therefore no sign that it's stable. In the other limit, if its carbon can also become graphite with no barrier, which may be too easy, the precursor alone first goes on depositing at 275 °C in rev-vdW-DF2. Only bare C atoms and chains become graphite, so any other fragments can jam the face, and delay that by over 100 K. Near or below the simulated amounts of Si*, DFT's layers rebuild the face or react, so their saturation is unsure, and a real face may go on reacting.", "RPBE": 823.0}, {"member": "SiH3Cl", "note": "None up to 923 K in rev-vdW-DF2, r²SCAN+rVV10, optB88-vdW and RPBE. The cycles already deposit from 548 K in rev-vdW-DF2 (solid C) and 548 K in optB88-vdW (solid C), and only the favouring of that solid keeps this from counting. How much of it would form wasn't calculated. Any metal from the precursor by itself grows at this compound face's rates, though it would soon cover the face, so such growth may be false. The precursor's carbon has no sink in the model's main runs, so any that stays shuts the face, and limits the growth by assumption. A lack of deposition by the precursor alone, or a window's upper end, is therefore no sign that it's stable. In the other limit, if its carbon can also become graphite with no barrier, which may be too easy, the precursor alone first goes on depositing at 275 °C in rev-vdW-DF2. Only bare C atoms and chains become graphite, so any other fragments can jam the face, and delay that by over 100 K. Near or below the simulated amounts of Si*, DFT's layers rebuild the face or react, so their saturation is unsure, and a real face may go on reacting."}, {"member": "SiH3N(CH3)2", "note": "None up to 923 K in rev-vdW-DF2, r²SCAN+rVV10, optB88-vdW and RPBE. The cycles already deposit from 548 K in rev-vdW-DF2 (solid C), 548 K in r²SCAN+rVV10 (solid C), 548 K in optB88-vdW (solid C) and 598 K in RPBE (solid C), and only the favouring of that solid keeps this from counting. How much of it would form wasn't calculated. Any metal from the precursor by itself grows at this compound face's rates, though it would soon cover the face, so such growth may be false. The precursor's carbon has no sink in the model's main runs, so any that stays shuts the face, and limits the growth by assumption. A lack of deposition by the precursor alone, or a window's upper end, is therefore no sign that it's stable. In the other limit, if its carbon can also become graphite with no barrier, which may be too easy, the precursor alone first goes on depositing at 275 °C in rev-vdW-DF2. Only bare C atoms and chains become graphite, so any other fragments can jam the face, and delay that by over 100 K. Near or below the simulated amounts of Si*, DFT's layers rebuild the face or react, so their saturation is unsure, and a real face may go on reacting."}, {"member": "SiH4", "note": "None up to 923 K in rev-vdW-DF2, r²SCAN+rVV10 and optB88-vdW. The cycles already deposit from 548 K in rev-vdW-DF2 (solid C), 548 K in r²SCAN+rVV10 (solid C), 548 K in optB88-vdW (solid C) and 598 K in RPBE (solid C), and only the favouring of that solid keeps this from counting. How much of it would form wasn't calculated. Any metal from the precursor by itself grows at this compound face's rates, though it would soon cover the face, so such growth may be false. The precursor's carbon has no sink in the model's main runs, so any that stays shuts the face, and limits the growth by assumption. A lack of deposition by the precursor alone, or a window's upper end, is therefore no sign that it's stable. In the other limit, if its carbon can also become graphite with no barrier, which may be too easy, the precursor alone first goes on depositing at 275 °C in rev-vdW-DF2. Only bare C atoms and chains become graphite, so any other fragments can jam the face, and delay that by over 100 K. Near or below the simulated amounts of Si*, DFT's layers rebuild the face or react, so their saturation is unsure, and a real face may go on reacting.", "RPBE": 823.0}, {"member": "SiH4 and then H2", "note": "None up to 923 K in rev-vdW-DF2, r²SCAN+rVV10 and optB88-vdW. The cycles already deposit from 548 K in rev-vdW-DF2 (solid C), 523 K in r²SCAN+rVV10 (solid SiC), 548 K in optB88-vdW (solid C) and 598 K in RPBE (solid C), and only the favouring of that solid keeps this from counting. How much of it would form wasn't calculated. Any metal from the precursor by itself grows at this compound face's rates, though it would soon cover the face, so such growth may be false. The precursor's carbon has no sink in the model's main runs, so any that stays shuts the face, and limits the growth by assumption. A lack of deposition by the precursor alone, or a window's upper end, is therefore no sign that it's stable. In the other limit, if its carbon can also become graphite with no barrier, which may be too easy, the precursor alone first goes on depositing at 275 °C in rev-vdW-DF2. Only bare C atoms and chains become graphite, so any other fragments can jam the face, and delay that by over 100 K. Near or below the simulated amounts of Si*, DFT's layers rebuild the face or react, so their saturation is unsure, and a real face may go on reacting.", "RPBE": 823.0}, {"member": "SiHCl3 and then H2", "note": "None up to 923 K in rev-vdW-DF2, r²SCAN+rVV10, optB88-vdW and RPBE. Any metal from the precursor by itself grows at this compound face's rates, though it would soon cover the face, so such growth may be false. The precursor's carbon has no sink in the model's main runs, so any that stays shuts the face, and limits the growth by assumption. A lack of deposition by the precursor alone, or a window's upper end, is therefore no sign that it's stable. In the other limit, if its carbon can also become graphite with no barrier, which may be too easy, the precursor alone first goes on depositing at 275 °C in rev-vdW-DF2. Only bare C atoms and chains become graphite, so any other fragments can jam the face, and delay that by over 100 K. Near or below the simulated amounts of Pt*, DFT's layers rebuild the face or react, so their saturation is unsure, and a real face may go on reacting."}]}, {"quantity": "the width of the film's window of self-limited growth up to 400 °C, in K (25 for each temperature in it)", "methods_and_checks": ["Our own mean-field simulations of thermal ALD on one face of the film, every 25 °C from 50 to 650 °C, with rate constants from plane-wave DFT: rev-vdW-DF2's structures and vibrations, and each functional's single points. Doses are 10 Pa of the precursor for 2 s and 100 Pa of each co-reactant for 10 s. optB88-vdW is close kin to rev-vdW-DF2, and RPBE has no dispersion, which can give a molecule a false barrier to landing. The model has only the film's own surface and buries free carbon only where a quantity says so, so it can miss the decomposition that ends a real window. It assumes that by-products never return, so that an uphill cycle can run, that a dose of Si or B limits itself, and that just one layer of a compound film can react in a cycle, and mixes freely. It also assumes that H and a co-reactant's own species don't crowd the precursor's, though in DFT's layers they do. Many windows rest on that, so a note gives rev-vdW-DF2's value with shared crowding where it differs. Each cycle has its own list of steps, whose choice can change a carbon-bearing precursor's growth hundreds of times, and decide whether there is any. A full layer can jam, since a step's products need their whole size in it, which can give a false lack of growth. Growth can be very sensitive to those sizes: making one residue 7% smaller cut one cycle's a hundredfold, and giving fragments that differ only in H their own sizes, in place of one, moved some onsets by over 200 K, in several functionals alike. Growth counts as the film's where it's near its composition, the precursor doesn't go on depositing with its residues, and no one foreign solid stays favoured, with over one atom a nm² of its foreign elements on the face, through all the doses (in unlimited growth, the precursor's) of the last cycle, or of most of the last ones where they swing. One usually is after some dose, so a real film may be impure. Growth doesn't count as self-limited where a longer dose of the precursor, or of a co-reactant with Al or Zn, was found to raise the deposit steeply, to several layers. All four functionals put every checked deposition from a halide, a carbonyl or RuO4 too far uphill, by about half of its enthalpy's mean size, so a lack of growth, or etching, may be false even where they agree. This model missed our pass mark against published processes (70% of each outcome right, and temperatures within 50 K, better than guessing their median and 75% in order). So did an earlier version, whose cases guided its changes. It ran at its own doses, on flat faces, and is fitted to no case, but wasn't built blind to any. Growth counted, self-limited or not, at any temperature that the paper tried, unless one foreign solid stayed favoured. The figures are rev-vdW-DF2's. Its new cases are too few for a pass. Of 6 processes that grew the metal, it grew it in 3, but all of those are just old cases with one more dose. In 6 that grew an oxide or a nitride, it grew no metal, but nothing else either. For 7 precursors, its temperatures of decomposition were a mean 219 K from the published ones (42% of the absolute temperature; +162 K with its sign), or 120 K (23%; +40 K) if their carbon can become graphite, against 85 K for guessing their median. Many of the published ones are only upper bounds, and one is disputed. On the old cases, which are no test of the changes, it grew the metal in 19 of the 24 that did (RPBE in 4, and rev-vdW-DF2 in 2 if every adsorbate crowds every other), and wrongly in 3 of the 11 that didn't. It was off by 78 K (16%; +58 K) in 18 lowest reported temperatures of growth, against 47 K for guessing, and by 267 K (50%; +255 K) in 8 of decomposition, or 126 K (24%; +37 K) with graphite, against 86 K. Temperatures outside 50 to 650 °C count as those ends, and without graphite 9 of the 15 precursors didn't decompose below 650 °C. Most of the processes that grew the metal burn the ligands of Ru, Rh or Ir, and none confirms the model's growth from a chloride, or of a silicide or an aluminide. The model also missed our pass mark on published processes for Co, Cu, Ni, Pt, W and four nitrides, with no silicide or aluminide among them. They were listed beforehand, but the model was then changed after runs on closely related cycles, and a few weren't calculated. In rev-vdW-DF2 it grew the metal in 13 of 15 that did (7 if every adsorbate crowds every other, and 4 in RPBE), though two of those were only a Cu precursor's own decomposition. The count stayed at 13 until more of nitrogen's steps were added, which made it 14, but that came after these results had been seen, so the gain is no test. It grew the metal in just 2 of 12 more that had been set aside as poorer tests. It grew a conducting nitride in 2 of 10 that did, and only from 450 °C. Of 28 that gave an oxide, another nitride or nothing, it wrongly grew the conductor in 11 (4 with that crowding), and nothing in 14. With O₂ or O₃ as the only co-reactant, all 12 processes of Co, Cu, Ni and W really gave oxides, but it gave the metal in 7. It was off by a mean 122 K (23% of the absolute temperature; +89 K with its sign) in 11 lowest reported temperatures of growth, most of all on the nitrides, against 79 K for guessing their median. In 11 temperatures of decomposition, many only bounds and none on Cu or Ni, it was off by 264 K (51%; +264 K), or 135 K (26%; +84 K) with graphite, against 66 K. Those figures count as 650 °C the 2 that didn't grow below that, and the 7 that didn't decompose (1 with graphite)."], "members": [{"member": "Si2Cl6 and then H2", "note": "Any metal from the precursor by itself grows at this compound face's rates, though it would soon cover the face, so such growth may be false. The precursor's carbon has no sink in the model's main runs, so any that stays shuts the face, and limits the growth by assumption. A lack of deposition by the precursor alone, or a window's upper end, is therefore no sign that it's stable. In the other limit, if its carbon can also become graphite with no barrier, which may be too easy, the precursor alone first goes on depositing at 275 °C in rev-vdW-DF2. Only bare C atoms and chains become graphite, so any other fragments can jam the face, and delay that by over 100 K. Near or below the simulated amounts of Pt*, DFT's layers rebuild the face or react, so their saturation is unsure, and a real face may go on reacting.", "rev-vdW-DF2": 0.0, "r²SCAN+rVV10": 0.0, "optB88-vdW": 0.0, "RPBE": 0.0}, {"member": "Si2H6", "note": "Any metal from the precursor by itself grows at this compound face's rates, though it would soon cover the face, so such growth may be false. The precursor's carbon has no sink in the model's main runs, so any that stays shuts the face, and limits the growth by assumption. A lack of deposition by the precursor alone, or a window's upper end, is therefore no sign that it's stable. In the other limit, if its carbon can also become graphite with no barrier, which may be too easy, the precursor alone first goes on depositing at 275 °C in rev-vdW-DF2. Only bare C atoms and chains become graphite, so any other fragments can jam the face, and delay that by over 100 K. Near or below the simulated amounts of Si*, DFT's layers rebuild the face or react, so their saturation is unsure, and a real face may go on reacting.", "rev-vdW-DF2": 0.0, "r²SCAN+rVV10": 0.0, "optB88-vdW": 0.0, "RPBE": 0.0}, {"member": "Si3H8", "note": "At 550 °C in RPBE the deposit's ratio of Si to Pt is over an eighth off 1, so some or all of it is another silicide or the metal, though it counts as PtSi. Any metal from the precursor by itself grows at this compound face's rates, though it would soon cover the face, so such growth may be false. The precursor's carbon has no sink in the model's main runs, so any that stays shuts the face, and limits the growth by assumption. A lack of deposition by the precursor alone, or a window's upper end, is therefore no sign that it's stable. In the other limit, if its carbon can also become graphite with no barrier, which may be too easy, the precursor alone first goes on depositing at 275 °C in rev-vdW-DF2. Only bare C atoms and chains become graphite, so any other fragments can jam the face, and delay that by over 100 K. Near or below the simulated amounts of Si*, DFT's layers rebuild the face or react, so their saturation is unsure, and a real face may go on reacting.", "rev-vdW-DF2": 0.0, "r²SCAN+rVV10": 0.0, "optB88-vdW": 0.0, "RPBE": 0.0}, {"member": "SiCl4 and then H2", "note": "Any metal from the precursor by itself grows at this compound face's rates, though it would soon cover the face, so such growth may be false. The precursor's carbon has no sink in the model's main runs, so any that stays shuts the face, and limits the growth by assumption. A lack of deposition by the precursor alone, or a window's upper end, is therefore no sign that it's stable. In the other limit, if its carbon can also become graphite with no barrier, which may be too easy, the precursor alone first goes on depositing at 275 °C in rev-vdW-DF2. Only bare C atoms and chains become graphite, so any other fragments can jam the face, and delay that by over 100 K. Near or below the simulated amounts of Pt*, DFT's layers rebuild the face or react, so their saturation is unsure, and a real face may go on reacting.", "rev-vdW-DF2": 0.0, "r²SCAN+rVV10": 0.0, "optB88-vdW": 0.0, "RPBE": 0.0}, {"member": "SiH2Cl2", "note": "Any metal from the precursor by itself grows at this compound face's rates, though it would soon cover the face, so such growth may be false. The precursor's carbon has no sink in the model's main runs, so any that stays shuts the face, and limits the growth by assumption. A lack of deposition by the precursor alone, or a window's upper end, is therefore no sign that it's stable. In the other limit, if its carbon can also become graphite with no barrier, which may be too easy, the precursor alone first goes on depositing at 275 °C in rev-vdW-DF2. Only bare C atoms and chains become graphite, so any other fragments can jam the face, and delay that by over 100 K. Near or below the simulated amounts of Pt*, DFT's layers rebuild the face or react, so their saturation is unsure, and a real face may go on reacting.", "rev-vdW-DF2": 0.0, "r²SCAN+rVV10": 0.0, "optB88-vdW": 0.0, "RPBE": 0.0}, {"member": "SiH2I2", "note": "Any metal from the precursor by itself grows at this compound face's rates, though it would soon cover the face, so such growth may be false. The precursor's carbon has no sink in the model's main runs, so any that stays shuts the face, and limits the growth by assumption. A lack of deposition by the precursor alone, or a window's upper end, is therefore no sign that it's stable. In the other limit, if its carbon can also become graphite with no barrier, which may be too easy, the precursor alone first goes on depositing at 275 °C in rev-vdW-DF2. Only bare C atoms and chains become graphite, so any other fragments can jam the face, and delay that by over 100 K. Near or below the simulated amounts of Pt*, DFT's layers rebuild the face or react, so their saturation is unsure, and a real face may go on reacting.", "rev-vdW-DF2": 0.0, "r²SCAN+rVV10": 0.0, "optB88-vdW": 0.0, "RPBE": 0.0}, {"member": "SiH3CH3", "note": "Any metal from the precursor by itself grows at this compound face's rates, though it would soon cover the face, so such growth may be false. The precursor's carbon has no sink in the model's main runs, so any that stays shuts the face, and limits the growth by assumption. A lack of deposition by the precursor alone, or a window's upper end, is therefore no sign that it's stable. In the other limit, if its carbon can also become graphite with no barrier, which may be too easy, the precursor alone first goes on depositing at 275 °C in rev-vdW-DF2. Only bare C atoms and chains become graphite, so any other fragments can jam the face, and delay that by over 100 K. Near or below the simulated amounts of Si*, DFT's layers rebuild the face or react, so their saturation is unsure, and a real face may go on reacting.", "rev-vdW-DF2": 0.0, "r²SCAN+rVV10": 0.0, "optB88-vdW": 0.0, "RPBE": 0.0}, {"member": "SiH3Cl", "note": "Any metal from the precursor by itself grows at this compound face's rates, though it would soon cover the face, so such growth may be false. The precursor's carbon has no sink in the model's main runs, so any that stays shuts the face, and limits the growth by assumption. A lack of deposition by the precursor alone, or a window's upper end, is therefore no sign that it's stable. In the other limit, if its carbon can also become graphite with no barrier, which may be too easy, the precursor alone first goes on depositing at 275 °C in rev-vdW-DF2. Only bare C atoms and chains become graphite, so any other fragments can jam the face, and delay that by over 100 K. Near or below the simulated amounts of Si*, DFT's layers rebuild the face or react, so their saturation is unsure, and a real face may go on reacting.", "rev-vdW-DF2": 0.0, "r²SCAN+rVV10": 0.0, "optB88-vdW": 0.0, "RPBE": 0.0}, {"member": "SiH3N(CH3)2", "note": "Any metal from the precursor by itself grows at this compound face's rates, though it would soon cover the face, so such growth may be false. The precursor's carbon has no sink in the model's main runs, so any that stays shuts the face, and limits the growth by assumption. A lack of deposition by the precursor alone, or a window's upper end, is therefore no sign that it's stable. In the other limit, if its carbon can also become graphite with no barrier, which may be too easy, the precursor alone first goes on depositing at 275 °C in rev-vdW-DF2. Only bare C atoms and chains become graphite, so any other fragments can jam the face, and delay that by over 100 K. Near or below the simulated amounts of Si*, DFT's layers rebuild the face or react, so their saturation is unsure, and a real face may go on reacting.", "rev-vdW-DF2": 0.0, "r²SCAN+rVV10": 0.0, "optB88-vdW": 0.0, "RPBE": 0.0}, {"member": "SiH4", "note": "Any metal from the precursor by itself grows at this compound face's rates, though it would soon cover the face, so such growth may be false. The precursor's carbon has no sink in the model's main runs, so any that stays shuts the face, and limits the growth by assumption. A lack of deposition by the precursor alone, or a window's upper end, is therefore no sign that it's stable. In the other limit, if its carbon can also become graphite with no barrier, which may be too easy, the precursor alone first goes on depositing at 275 °C in rev-vdW-DF2. Only bare C atoms and chains become graphite, so any other fragments can jam the face, and delay that by over 100 K. Near or below the simulated amounts of Si*, DFT's layers rebuild the face or react, so their saturation is unsure, and a real face may go on reacting.", "rev-vdW-DF2": 0.0, "r²SCAN+rVV10": 0.0, "optB88-vdW": 0.0, "RPBE": 0.0}, {"member": "SiH4 and then H2", "note": "Any metal from the precursor by itself grows at this compound face's rates, though it would soon cover the face, so such growth may be false. The precursor's carbon has no sink in the model's main runs, so any that stays shuts the face, and limits the growth by assumption. A lack of deposition by the precursor alone, or a window's upper end, is therefore no sign that it's stable. In the other limit, if its carbon can also become graphite with no barrier, which may be too easy, the precursor alone first goes on depositing at 275 °C in rev-vdW-DF2. Only bare C atoms and chains become graphite, so any other fragments can jam the face, and delay that by over 100 K. Near or below the simulated amounts of Si*, DFT's layers rebuild the face or react, so their saturation is unsure, and a real face may go on reacting.", "rev-vdW-DF2": 0.0, "r²SCAN+rVV10": 0.0, "optB88-vdW": 0.0, "RPBE": 0.0}, {"member": "SiHCl3 and then H2", "note": "Any metal from the precursor by itself grows at this compound face's rates, though it would soon cover the face, so such growth may be false. The precursor's carbon has no sink in the model's main runs, so any that stays shuts the face, and limits the growth by assumption. A lack of deposition by the precursor alone, or a window's upper end, is therefore no sign that it's stable. In the other limit, if its carbon can also become graphite with no barrier, which may be too easy, the precursor alone first goes on depositing at 275 °C in rev-vdW-DF2. Only bare C atoms and chains become graphite, so any other fragments can jam the face, and delay that by over 100 K. Near or below the simulated amounts of Pt*, DFT's layers rebuild the face or react, so their saturation is unsure, and a real face may go on reacting.", "rev-vdW-DF2": 0.0, "r²SCAN+rVV10": 0.0, "optB88-vdW": 0.0, "RPBE": 0.0}], "agreement": {"margin": 25.0, "all methods but RPBE": {"on_each_member's_sign": {"agree": 0, "disagree": 0, "too_close_to_tell": 12}, "on_each_pair's_order": {"agree": 0, "disagree": 0, "too_close_to_tell": 66}}, "all methods": {"on_each_member's_sign": {"agree": 0, "disagree": 0, "too_close_to_tell": 12}, "on_each_pair's_order": {"agree": 0, "disagree": 0, "too_close_to_tell": 66}}, "r²SCAN+rVV10 against rev-vdW-DF2": {"on_each_member's_sign": {"agree": 0, "disagree": 0, "too_close_to_tell": 12}, "on_each_pair's_order": {"agree": 0, "disagree": 0, "too_close_to_tell": 66}, "mean_difference": 0.0, "mean_absolute_difference_as_percent_of_the_mean_size": null, "mean_absolute_difference_in_changes_between_members_as_percent_of_their_mean_size": null}, "optB88-vdW against rev-vdW-DF2": {"on_each_member's_sign": {"agree": 0, "disagree": 0, "too_close_to_tell": 12}, "on_each_pair's_order": {"agree": 0, "disagree": 0, "too_close_to_tell": 66}, "mean_difference": 0.0, "mean_absolute_difference_as_percent_of_the_mean_size": null, "mean_absolute_difference_in_changes_between_members_as_percent_of_their_mean_size": null}, "RPBE against rev-vdW-DF2": {"on_each_member's_sign": {"agree": 0, "disagree": 0, "too_close_to_tell": 12}, "on_each_pair's_order": {"agree": 0, "disagree": 0, "too_close_to_tell": 66}, "mean_difference": 0.0, "mean_absolute_difference_as_percent_of_the_mean_size": null, "mean_absolute_difference_in_changes_between_members_as_percent_of_their_mean_size": null}}}]}